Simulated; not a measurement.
{"formula": "Cs2LiCmI6", "space_group": "Fm-3m", "property": "a calculation that gave no result", "of": {"calculation": "magnetocrystalline anisotropy", "settings": {"functional": "r2SCAN", "self-consistent": true}}, "method": {"name": "magnetocrystalline anisotropy, for the crystal as relaxed in r²SCAN+rVV10", "program": "dft"}, "notes": ["The remaining notes are on the crystal's structure and ground state.", "Nearly all the compounds of Cm from which the hull is built are copies of like elements' compounds, so a missing competing phase is likelier than usual.", "The gap of a halide in r²SCAN+rVV10 is typically 25 to 35% too narrow, by our tests.", "With spin–orbit coupling a gap in r²SCAN+rVV10 is usually too narrow, so it needn't be nearer the real one than the gap without.", "r²SCAN+rVV10 can choose the wrong magnetic order, or give one to a crystal that really has none."], "caution": "The crystal's structure or ground state is in some doubt; see the notes after the results.", "structure": {"cell": {"a": 11.948}, "sites": [["Cs", "8c", 0.25, 0.25, 0.25], ["Li", "4a", 0, 0, 0], ["Cm", "4b", 0.5, 0.5, 0.5], ["I", "24e", 0.2452, 0, 0]], "relaxed_in": "r²SCAN+rVV10", "starting_structure": "a guess, made by putting other elements into another crystal's structure, with its cell estimated from like compounds, by learned potentials and a fit to DFT's volumes"}, "ground_state": {"method": "r²SCAN+rVV10", "program": "dft", "energy_above_hull_meV_per_atom": 3, "magnetic_order": "ferromagnetic", "kind_of_order_is_decided_in_this_method": false}, "notes_on_the_results": {"notes": ["The anisotropy is not settled, since it is cubic, and a 5f shell with a moment can give it a huge anisotropy of fourth order, which isn't calculated. The finest k-mesh has 27 points, with 229 empty bands and a smearing of 0.05 eV. By its cubic symmetry the crystal has no anisotropy of second order.", "The remaining notes are on the crystal's structure and ground state.", "The magnetic order is undecided, since the lowest states are too close to rank with confidence. The spins lie 8.4 Å or more apart and hardly couple, so they would be paramagnetic at all but the lowest temperatures."]}, "run_times": {"this_calculation": ["r²SCAN single point with force-theorem magnetic anisotropy (10 atoms, 3×3×3 k-mesh, spin-polarised): 75 s on 4 vCPUs (Intel Xeon)."]}}